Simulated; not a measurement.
{"formula": "TiNiC", "space_group": "P-62m", "property": "orbital make-up of the electronic states", "method": {"name": "r²SCAN, with Löwdin's projections of the states", "program": "our DFT code", "known_error": "In our tests on 61 crystals, our DFT code and VASP agreed within 0.05 eV on a centre and 1 point on a share nine times in ten, but another choice of orbitals often changes a share by 10 to 60% of itself, and typically moves a centre by 0.1 eV, or by 0.3 for an early metal's d and 0.7 for a metal's p."}, "notes": ["Our DFT code projects the states on free atoms' orbitals, made orthogonal by Löwdin's method, and our own script averages over energy, so counts and shares are approximate.", "A shell's centre is the mean energy of the middle 80% of its filled states, over all its element's atoms, and its marks are the means around their 10% and 90% points. Its count includes its share of the bonds, so a formally empty shell has one too.", "Energies are from the Fermi level, and states are counted down to −12 eV, or −17 for Ti 3d and C 2p. A shell may have gaps between its marks, so its centre is a mean and needn't be a level. Weight in a distant band can pull a mark far out, and the centre too.", "Densities of states are of both spins, and are converged to about 5%, except beside narrow peaks and in dips. Those at the Fermi level are averaged over about 0.1 eV, so beside a steep edge they take in its tail.", "The rest of the states lies in shells that aren't named, such as most elements' outer s, or in no orbital, as between the atoms. Most metals' empty p shells aren't projected on, so their neighbours' counts and shares take in part of that weight."], "structure": {"cell": {"a": 5.629, "c": 3.157}, "sites": [["Ti", "3f", 0.4048, 0, 0], ["Ni", "3g", 0.743, 0, 0.5], ["C", "1a", 0, 0, 0], ["C", "2d", "1/3", "2/3", 0.5]], "relaxed_in": "r²SCAN", "starting_structure": "a guess, made by putting other elements into a known structure and scaling its cell"}, "values": {"filled_shells": {"Ti 3d": {"electrons_per_atom": 2.9, "centre_eV": -2.98, "lower_mark_eV": -7.5, "upper_mark_eV": -0.4}, "Ni 3d": {"electrons_per_atom": 8.7, "centre_eV": -2.61, "lower_mark_eV": -4.9, "upper_mark_eV": -0.7}, "C 2p": {"electrons_per_atom": 3.6, "centre_eV": -4.44, "lower_mark_eV": -6.5, "upper_mark_eV": -1.4}}, "states_at_the_fermi_level_per_eV_per_atom": 0.23, "mean_states_per_eV_per_atom_in_ranges_from_the_fermi_level": {"−1.5 to 0 eV": 0.62, "−0.3 to 0 eV": 0.73, "0 to 0.3 eV": 0.17, "0 to 1.5 eV": 0.51}, "shares_at_the_fermi_level_percent": {"Ni 3d": 44, "Ti 3d": 39, "C 2p": 14, "the rest": 3}, "states_at_the_fermi_level_per_eV_per_atom_of_its_element": {"Ti 3d": 0.27, "Ni 3d": 0.3, "C 2p": 0.094}}, "ground_state": {"method": "r²SCAN", "program": "our DFT code", "energy_above_hull_meV_per_atom": 233, "magnetic_order": "none"}, "notes_on_the_results": {"notes": ["Within 1.5 eV of the Fermi level the density of states, per eV and atom and averaged over about 0.1 eV, is highest (1.19) at −0.35 eV. It stays above half of that from −0.68 to −0.12 eV. Within 1.5 eV of the Fermi level it is lowest (0.16) at +0.10 eV."]}, "run_times": {"this_property": ["Our DFT code, r²SCAN single point with density of states (9 atoms, 539 k-points, 4,116-point k-mesh for the density of states): 54 s on 4 vCPUs (AMD EPYC)."]}}